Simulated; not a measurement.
{"formula": "WIrP", "space_group": "Pnma", "property": "Bader charges", "method": {"name": "r²SCAN, with Bader's analysis of the density", "program": "our DFT code", "known_error": "In our tests on over 100 crystals, our DFT code's and VASP's mean charges of an element differed by 0.01 e in the median, and by about 0.3 e at most, in perchlorates, where our DFT code's match a calculation with all the electrons."}, "notes": ["A Bader charge is not an oxidation state: in a salt it's usually smaller, and in an alloy it also counts how the atoms share the space.", "Our own script averages the atoms' charges, and gives any maximum of the density on a bond between two like atoms of a non-metal or metalloid to those atoms.", "Electrons between the atoms, as in an electride, count as an atom's unless the density has a maximum there.", "The values leave out spin–orbit coupling."], "values": {"mean_charges_e": {"W": 0.96, "Ir": -0.66, "P": -0.31}, "mean_basin_volumes_Å3": {"W": 13.8, "Ir": 16.1, "P": 11.8}}, "structure": {"cell": {"a": 5.977, "b": 3.993, "c": 6.996}, "sites": [["W", "4c", 0.0368, 0.25, 0.1573], ["Ir", "4c", 0.1319, 0.25, 0.5784], ["P", "4c", 0.248, 0.25, 0.8836]], "relaxed_in": "r²SCAN", "starting_structure": "a guess, made by putting other elements into a known structure and scaling its cell"}, "ground_state": {"method": "r²SCAN", "program": "our DFT code", "energy_above_hull_meV_per_atom": 189, "magnetic_order": "none"}, "run_times": {"this_property": ["Our DFT code, r²SCAN single point with Bader charges (12 atoms, 540 k-points): 73 s on 4 vCPUs (AMD EPYC)."]}}